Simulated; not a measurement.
{"material": "Pnma PtSi(011) on Cm B₄C(010)", "family": "metals on semiconductors and insulators", "design": {"substrate": "B4C", "film": "PtSi", "fit": 1}, "method": "One abrupt interface between two stoichiometric slabs in vacuum, at 0 K, with the film strained to the substrate. Indices are on the axes of each space group's standard setting. Each crystal was relaxed beforehand in r²SCAN+rVV10 in VASP. The learned potential PET-MAD ranked its faces and endings, and with D3 chose the arrangement, and but for magnetic metals and some other magnets set the film's thinning and inner displacements and each slab's far face, which DFT holds as they are. r²SCAN+rVV10 in our DFT code (PAW, 480 eV, dipole correction) relaxed up to 6 Å on each side of the interface, and the same atoms of each slab alone, for up to three pairs of endings. The values are those of the pair with the highest work of separation less the cost of its two cuts, which is the potential's less what the bare slabs gain in DFT. That pair's bare substrate is then looked up in a table, made once beforehand, of the slabs that this library's calculations relaxed for the same cut of that face. The lowest in the same cell and on the same k-mesh is taken, unless one on another mesh, or in a smaller cell that tiles this one, is clearly lower. Any with more paired anions is passed over. The table's slab is run as it stands, in this cell and on this k-mesh, and here it's 0.21 J/m² lower than the search's own. So the work of separation, the substrate's bare levels and the dipole are that slab's. The bare film is the search's own, and may not be its lowest. The field that carries the joined cell's band edges to the interface is still fitted with the search's own slab. Band edges are those of the unstrained bulk crystals in HSE06, plus any spin–orbit shift, lined up by the atoms' potentials in each slab's middle, and followed to the interface along any field there.", "check_against_measurements": {"summary": "The barriers were compared with published measurements on 249 pairs, whatever face was measured and with a pair's two barriers related by its measured gap, and were 0.45 eV off for electrons and 0.53 for holes (root mean square), with the largest misses on wide gaps. Their differences between two substrates under one metal beat predicting none, though for electrons only narrowly without the gaps of over 5 eV, but those between two metals on one substrate didn't: they were 0.44 eV off against 0.38, though 70% of those measured at 0.2 eV or more had the right sign. The works were compared with those of 62 pairs, mostly from liquid drops on ceramics or glass and then raised by 28% (the median by which the solid metals' calculated surface energies exceed their liquids' measured surface tensions), and were 0.76 J/m² too high on average, most of all on nitrides, SiC and diamond, and their differences were worse than predicting none (1.04 against 0.54 J/m²). The dipole is unchecked. Where two metals' barriers were calculated to differ by 0.65 eV or more, the measured difference was typically a third of that, so a ranking of metals is the calculation's, and may not hold in real contacts. The 25 electron barriers that were calculated at 0.6 eV or less, with 1.5 eV or more for holes, were 0.5 eV too low on average. About a fifth of the library was added after this comparison: most of its magnets, ordered alloys and semimetals, every crystal of over 24 atoms, and those with Pr, Nd or a noble gas. Eleven electron barriers with those metals, seven of them Cr's, were then 0.77 eV off, or 0.43 without Cr on BN, which was 2.2 eV too low. Three more were stopped unfinished.", "properties": {"electron barrier": {"bar": "missed, with an error in a change of substrate of 0.63 eV, against a bar of 0.40 and 1.31 for predicting no change", "least_change_taken_as_resolved": "0.65 eV"}, "hole barrier": {"bar": "missed, with an error in a change of substrate of 0.80 eV, against a bar of 0.40 and 1.71 for predicting no change", "least_change_taken_as_resolved": "0.8 eV"}}, "failed": {"a barrier's change between two metals on one substrate": "an error of 0.44 eV, against a bar of 0.40 and 0.38 for predicting no change", "work of separation": "an error in a change of 1.04 J/m², against a bar of 0.45 and 0.54 for predicting no change"}}, "known_limit": "Against measurements of liquid metals on crystals with a gap, this method's works of separation did worse than predicting no change. They are those of ideal, clean faces, and can be many times the measured ones, above all on diamond, SiC and nitrides.", "warnings": ["B₄C is a small ordered cell, which stands for a crystal whose mixed atoms are usually disordered. Its gap and band edges may differ from a random one's by a few tenths of an eV.", "Real boron carbide's gap is much narrower than any ordered cell's.", "Nothing tests how far the two crystals would react in time, or whether this interface could be grown. Other faces, endings or oxygen contents can give very different values."], "caution": "Some of these results are doubtful; see the notes after them.", "substrate": {"formula": "B4C", "space_group": "Cm", "lattice_lengths_A": [8.747, 5.592, 5.041], "face": "(010)", "cells_in_the_ending": 1, "outer_planes_before_relaxing": "B₂, B₂ at 0.5 Å, B₄C₃ at 1.4 Å, B₂ at 2.3 Å", "on_the_relaxed_bare_face": "each element's outermost atom lies at a depth of 0.0 Å for B and 1.7 Å for C", "hse06_gap_eV": 3.78, "r2scan_rvv10_gap_without_spin_orbit_coupling_eV": 3.19, "spin_orbit_coupling_included": false, "bare_ionisation_energy_eV": 6.68, "bare_electron_affinity_eV": 2.9}, "film": {"formula": "PtSi", "space_group": "Pnma", "lattice_lengths_A": [5.611, 3.606, 5.932], "face": "(011)", "cells_in_the_ending": 1, "outer_planes_before_relaxing": "Si₂, Pt₂ at 0.9 Å, Pt₂ at 1.2 Å, Si₂ at 2.1 Å", "on_the_relaxed_bare_face": "each element's outermost atom lies at a depth of 0.0 Å for Si and 1.0 Å for Pt", "note": "The lattice lengths are the unstrained crystal's, and the bare levels the strained film's.", "bare_work_function_eV": 5.04}, "fit": "3 cells of PtSi(011) on 3 of B₄C(010), with [1-11] along [100], in 115.9 Å² and 366 atoms; the film is strained by +1.4% and −2.1% in the plane and +0.5% along its normal", "values": {"electron_barrier_eV": 2.25, "hole_barrier_eV": 1.54, "work_of_separation_J_per_m2": 2.94, "shortest_distance_across_A": 1.88, "interface_dipole_eV": -0.1}, "standard_errors": {}, "definitions": {"electron_barrier_eV": "The substrate's conduction edge less the Fermi level.", "hole_barrier_eV": "The Fermi level less the substrate's valence edge.", "work_of_separation_J_per_m2": "The energy to part the interface into two relaxed slabs, with the film still strained.", "shortest_distance_across_A": "The shortest distance between an atom of the substrate and one of the film.", "interface_dipole_eV": "How far joining raises the film's levels against the substrate's, from where a common vacuum level puts them."}, "search": ["the learned potential PET-MAD, with D3's dispersion, relaxed 32 placings of 2 pairs of endings, and has a work of separation of 3.25 J/m² for this one, against its own bare slabs", "B₄C ends, before relaxing and in one cell of its face, in B₂, B₂ at 0.5 Å, B₄C₃ at 1.4 Å, B₂ at 2.3 Å", "PtSi ends, before relaxing and in one cell of its face, in Si₂, Pt₂ at 0.9 Å, Pt₂ at 1.2 Å, Si₂ at 2.1 Å"], "other_endings": ["with B₄C ending in B, B₂ at 0.5 Å, B at 1.0 Å, B₄C₃ at 1.9 Å (the cut goes through a plane of B₂, and leaves it partly filled, with B), the search's own cells rank 1.37 J/m² behind in the same DFT, and that pair was taken no further"], "bonding": "shortest distance across 1.88 Å (Si–C, the film's atom first); contacts within 1.17 times their covalent radii and 0.7 Å of both atoms' shortest: Si–C 4.3 per nm² at 1.88–2.05 Å, Si–B 5.2 per nm² at 1.90–2.25 Å, Pt–B 7.8 per nm² at 2.11–2.32 Å", "structure": {"cell_A": [[-4.211, 7.666, 0.0], [-10.913, -7.666, 0.0], [0.0, 0.0, 43.2]], "symbols": "B B B B B B B B C C C B B B B B B B B B B B B C C C B B B B B B B B B B B B C C C B B B B B B B B B B B B C C C B B B B B B B B B B B B C C C B B B B B B B B B B B B C C C B B B B B B B B B B B B C C C B B B B B B B B B B B B C C C B B B B B B B B B B B B C C C B B B B B B B B B B B B C C C B B B B B B B B B B B B C C C B B B B B B B B B B B B C C C B B B B B B B B B B B B C C C B B B B B B B B B B B B C C C B B B B B B B B B B B B C C C B B B B B B B B B B B B C C C B B B B B B B B B B B B C C C B B B B B B B B B B B B C C C B B B B Si Si Pt Pt Pt Pt Si Si Si Si Pt Pt Pt Pt Si Si Si Si Pt Pt Pt Pt Si Si Si Si Pt Pt Pt Pt Si Si Si Si Pt Pt Pt Pt Si Si Si Si Pt Pt Pt Pt Si Si Si Si Pt Pt Pt Pt Si Si Si Si Pt Pt Pt Pt Si Si Si Si Pt Pt Pt Pt Si Si Si Si Pt Pt Pt Pt Si Si Si Si Pt Pt Pt Pt Si Si Si Si Pt Pt Pt Pt Si Si", "substrate_atoms": 270, "positions_from_the_learned_potential_A": [[-7.08, 4.87, 7.25], [-5.67, 5.7, 7.24], [-5.67, 4.17, 7.78], [-2.86, -1.26, 7.79], [-7.19, 3.76, 8.55], [-4.58, 5.27, 8.56], [-1.31, -0.84, 8.54], [-6.78, 1.48, 8.3], [-3.81, -2.36, 8.58], [-5.77, 0.56, 8.66], [-7.81, 2.39, 8.66], [-2.9, -1.08, 9.5], [-5.62, 4.01, 9.5], [-5.0, 1.02, 9.91], [-8.55, 1.91, 9.92], [-5.61, 5.76, 9.99], [-7.12, 4.85, 10.0], [-8.56, 0.2, 10.46], [-5.0, 2.72, 10.47], [-10.92, -7.66, 11.36], [-7.54, 1.41, 11.36], [-8.51, 2.93, 11.36], [-4.7, -2.35, 11.41], [-5.9, 1.5, 11.37], [-7.83, 4.38, 11.36], [-4.94, 6.26, 11.36], [-5.01, 2.73, 12.26], [-8.55, 0.19, 12.27], [-7.11, 4.85, 12.72], [-5.61, 5.76, 12.73], [-8.55, 1.92, 12.78], [-5.0, 1.02, 12.8], [-5.62, 4.02, 13.25], [-2.91, -1.1, 13.26], [-7.15, 3.83, 14.16], [-4.61, 5.25, 14.16], [-1.37, -0.89, 14.16], [-6.82, 1.49, 14.16], [-3.79, -2.33, 14.16], [-5.73, 0.56, 14.16], [-7.89, 2.44, 14.16], [-2.91, -1.1, 15.06], [-5.62, 4.02, 15.06], [-5.0, 1.02, 15.51], [-8.55, 1.92, 15.53], [-5.61, 5.76, 15.58], [-7.11, 4.85, 15.59], [-8.55, 0.19, 16.04], [-5.01, 2.73, 16.05], [-4.21, 7.66, 16.95], [-7.55, 1.42, 16.95], [-8.51, 2.94, 16.95], [-4.72, -2.35, 16.95], [-5.9, 1.51, 16.95], [-7.84, 4.39, 16.95], [-4.95, 6.27, 16.95], [-5.01, 2.73, 17.85], [-8.55, 0.19, 17.86], [-7.11, 4.85, 18.31], [-5.61, 5.76, 18.32], [-8.55, 1.92, 18.37], [-5.0, 1.02, 18.39], [-5.62, 4.02, 18.84], [-2.91, -1.1, 18.85], [-7.17, 3.84, 19.76], [-4.62, 5.26, 19.79], [-1.35, -0.9, 19.8], [-6.82, 1.47, 19.7], [-3.79, -2.34, 19.75], [-5.73, 0.54, 19.72], [-7.89, 2.42, 19.76], [-2.9, -1.1, 20.66], [-5.65, 4.04, 20.67], [-5.02, 1.0, 21.06], [-8.57, 1.84, 21.1], [-5.65, 5.77, 21.29], [-7.16, 4.83, 21.25], [-8.59, 0.08, 21.51], [-5.06, 2.75, 21.6], [-10.89, -7.53, 22.55], [-7.55, 1.27, 22.43], [-8.49, 2.79, 22.57], [-4.74, -2.45, 22.81], [-5.95, 1.4, 22.39], [-7.97, 4.27, 22.48], [-4.91, 6.39, 22.72], [-5.24, 2.64, 23.34], [-8.48, -0.07, 23.24], [-8.47, 1.56, 23.89], [-5.15, 0.99, 23.82], [-12.95, -2.79, 7.25], [-11.55, -1.96, 7.24], [-11.55, -3.5, 7.78], [-12.94, -1.26, 7.79], [-2.15, 3.76, 8.55], [-10.45, -2.39, 8.56], [-11.4, -0.84, 8.54], [-1.74, 1.48, 8.3], [-2.98, 5.3, 8.58], [-0.73, 0.56, 8.66], [-2.77, 2.39, 8.66], [-12.98, -1.08, 9.5], [-11.49, -3.66, 9.5], [-10.87, -6.65, 9.91], [-3.51, 1.91, 9.92], [-11.48, -1.91, 9.99], [-12.99, -2.82, 10.0], [-3.52, 0.2, 10.46], [-10.88, -4.94, 10.47], [-10.09, 0.01, 11.36], [-2.5, 1.41, 11.36], [-3.47, 2.93, 11.36], [-3.87, 5.32, 11.41], [-0.86, 1.5, 11.37], [-2.79, 4.38, 11.36], [-10.81, -1.41, 11.36], [-10.88, -4.93, 12.26], [-3.51, 0.19, 12.27], [-12.98, -2.82, 12.72], [-11.48, -1.91, 12.73], [-3.51, 1.92, 12.78], [-10.87, -6.65, 12.8], [-11.49, -3.64, 13.25], [-12.99, -1.1, 13.26], [-2.11, 3.83, 14.16], [-10.49, -2.41, 14.16], [-11.45, -0.89, 14.16], [-1.78, 1.49, 14.16], [-2.96, 5.34, 14.16], [-0.69, 0.56, 14.16], [-2.85, 2.44, 14.16], [-12.99, -1.1, 15.06], [-11.49, -3.64, 15.06], [-10.87, -6.65, 15.51], [-3.51, 1.92, 15.53], [-11.48, -1.91, 15.58], [-12.98, -2.82, 15.59], [-3.51, 0.19, 16.04], [-10.88, -4.93, 16.05], [-10.08, -0.0, 16.95], [-2.51, 1.42, 16.95], [-3.47, 2.94, 16.95], [-3.89, 5.32, 16.95], [-0.86, 1.51, 16.95], [-2.8, 4.39, 16.95], [-10.82, -1.4, 16.95], [-10.88, -4.93, 17.85], [-3.51, 0.19, 17.86], [-12.98, -2.82, 18.31], [-11.48, -1.91, 18.32], [-3.51, 1.92, 18.37], [-10.87, -6.65, 18.39], [-11.49, -3.64, 18.84], [-12.99, -1.1, 18.85], [-2.11, 3.83, 19.73], [-10.48, -2.42, 19.73], [-11.46, -0.9, 19.73], [-1.78, 1.49, 19.73], [-2.98, 5.32, 19.73], [-0.67, 0.58, 19.77], [-2.85, 2.43, 19.75], [-12.99, -1.09, 20.63], [-11.49, -3.63, 20.61], [-10.85, -6.56, 21.1], [-3.54, 1.99, 21.12], [-11.48, -1.95, 21.11], [-13.01, -2.8, 21.11], [-3.52, 0.22, 21.6], [-10.81, -4.83, 21.62], [-10.12, -0.24, 22.47], [-2.54, 1.56, 22.55], [-3.53, 3.07, 22.58], [-3.85, 5.44, 22.67], [-11.77, -6.01, 22.52], [-2.76, 4.52, 22.53], [-10.92, -1.6, 22.51], [-10.74, -4.79, 23.4], [-3.58, 0.33, 23.34], [-3.68, 2.01, 23.92], [-10.9, -6.44, 23.94], [-7.91, -2.79, 7.25], [-6.5, -1.96, 7.24], [-6.5, -3.5, 7.78], [-7.9, -1.26, 7.79], [-8.02, -3.9, 8.55], [-5.41, -2.39, 8.56], [-6.35, -0.84, 8.54], [-11.82, 1.48, 8.3], [-8.85, -2.36, 8.58], [-10.82, 0.56, 8.66], [-8.64, -5.28, 8.66], [-7.94, -1.08, 9.5], [-6.45, -3.66, 9.5], [-10.04, 1.02, 9.91], [-9.38, -5.76, 9.92], [-6.44, -1.91, 9.99], [-7.95, -2.82, 10.0], [-13.6, 0.2, 10.46], [-10.05, 2.72, 10.47], [-5.05, 0.01, 11.36], [-12.58, 1.41, 11.36], [-9.34, -4.74, 11.36], [-9.74, -2.35, 11.41], [-10.94, 1.5, 11.37], [-8.66, -3.28, 11.36], [-5.77, -1.41, 11.36], [-10.05, 2.73, 12.26], [-13.59, 0.19, 12.27], [-7.94, -2.82, 12.72], [-6.44, -1.91, 12.73], [-9.38, -5.74, 12.78], [-10.04, 1.02, 12.8], [-6.45, -3.64, 13.25], [-7.95, -1.1, 13.26], [-7.98, -3.83, 14.16], [-5.44, -2.41, 14.16], [-6.41, -0.89, 14.16], [-11.86, 1.49, 14.16], [-8.83, -2.33, 14.16], [-10.78, 0.56, 14.16], [-8.72, -5.23, 14.16], [-7.95, -1.1, 15.06], [-6.45, -3.64, 15.06], [-10.04, 1.02, 15.51], [-9.38, -5.74, 15.53], [-6.44, -1.91, 15.58], [-7.94, -2.82, 15.59], [-13.59, 0.19, 16.04], [-10.05, 2.73, 16.05], [-5.04, -0.0, 16.95], [-12.59, 1.42, 16.95], [-9.34, -4.73, 16.95], [-9.76, -2.35, 16.95], [-10.94, 1.51, 16.95], [-8.67, -3.28, 16.95], [-5.78, -1.4, 16.95], [-10.05, 2.73, 17.85], [-13.59, 0.19, 17.86], [-7.94, -2.82, 18.31], [-6.44, -1.91, 18.32], [-9.38, -5.74, 18.37], [-10.04, 1.02, 18.39], [-6.45, -3.64, 18.84], [-7.95, -1.1, 18.85], [-7.99, -3.83, 19.74], [-5.43, -2.43, 19.75], [-6.39, -0.92, 19.74], [-11.83, 1.49, 19.7], [-8.84, -2.35, 19.72], [-10.78, 0.53, 19.72], [-8.7, -5.23, 19.73], [-7.94, -1.14, 20.58], [-6.48, -3.69, 20.68], [-10.07, 0.92, 21.09], [-9.31, -5.68, 21.13], [-6.42, -1.96, 21.15], [-7.97, -2.79, 21.18], [-13.57, 0.24, 21.66], [-10.05, 2.63, 21.67], [-5.08, -0.08, 22.49], [-12.52, 1.45, 22.56], [-9.14, -4.62, 22.56], [-9.96, -2.66, 23.13], [-10.92, 1.3, 22.55], [-8.56, -3.11, 22.63], [-5.83, -1.49, 22.58], [-9.98, 2.35, 23.42], [-13.55, 0.39, 23.48], [-9.26, -5.6, 24.0], [-9.95, 0.63, 23.96], [-6.94, 5.73, 35.94], [-4.09, 3.65, 35.96], [-4.78, -3.09, 35.13], [-4.64, 5.85, 35.11], [-6.32, 3.56, 34.9], [-10.67, 2.2, 34.88], [-8.36, 2.42, 34.13], [-4.82, 1.85, 34.14], [-5.34, 5.04, 33.0], [-4.66, -2.03, 33.01], [-7.37, 3.95, 32.14], [-3.04, 5.23, 32.13], [-4.69, 2.88, 31.85], [-9.01, 1.63, 31.84], [-6.71, 1.78, 30.98], [-9.59, 3.81, 30.97], [-3.61, 4.45, 29.9], [-7.2, 4.98, 29.95], [-5.69, 3.3, 29.13], [-3.57, -0.53, 29.09], [-5.27, -2.84, 28.77], [-7.36, 0.98, 28.74], [-5.01, 1.16, 28.01], [-7.97, 3.15, 27.97], [-4.48, -1.35, 26.9], [-5.73, 4.08, 26.86], [-6.57, -2.28, 25.94], [-2.07, -1.26, 26.41], [-8.07, 4.25, 25.85], [-5.8, 0.42, 25.85], [-10.28, 3.24, 25.12], [-6.37, 2.65, 25.0], [-11.41, -4.49, 35.94], [-12.77, 1.1, 35.96], [-2.54, 2.02, 35.13], [-9.11, -4.37, 35.11], [-10.79, -6.66, 34.9], [-4.22, -0.35, 34.88], [-1.92, -0.13, 34.13], [-13.5, -0.71, 34.14], [-9.81, -5.19, 33.0], [-2.43, 3.09, 33.01], [-0.92, 1.39, 32.14], [-7.51, -4.99, 32.13], [-13.37, 0.32, 31.85], [-2.56, -0.93, 31.84], [-4.48, 6.89, 30.98], [-3.14, 1.25, 30.97], [-12.35, 1.86, 29.92], [-11.63, -5.2, 29.9], [-10.09, -6.9, 29.06], [-12.24, -3.06, 28.97], [-3.0, 2.27, 28.85], [-5.05, 6.07, 28.87], [-13.62, -1.27, 27.77], [-1.43, 0.61, 27.98], [-12.79, -3.92, 26.61], [-9.83, -6.41, 26.64], [-3.83, 2.39, 26.09], [-10.9, -3.4, 24.99], [-1.12, 1.53, 25.82], [-3.82, 5.09, 26.12], [-3.38, 0.2, 25.23], [-4.7, 6.85, 24.63], [-9.17, 0.62, 35.94], [-6.33, -1.46, 35.96], [-11.22, -0.53, 35.13], [-6.88, 0.74, 35.11], [-8.55, -1.55, 34.9], [-12.9, -2.91, 34.88], [-10.6, -2.69, 34.13], [-7.05, -3.26, 34.14], [-7.58, -0.07, 33.0], [-11.11, 0.53, 33.01], [-9.6, -1.16, 32.14], [-5.27, 0.12, 32.13], [-6.93, -2.24, 31.85], [-11.24, -3.48, 31.84], [-8.95, -3.33, 30.98], [-11.82, -1.31, 30.97], [-5.91, -0.67, 29.93], [-9.48, -0.16, 29.89], [-7.89, -1.73, 29.11], [-10.06, 2.06, 29.1], [-11.61, -0.27, 28.73], [-9.52, -4.07, 28.78], [-7.32, -3.83, 27.93], [-10.54, -2.47, 27.28], [-10.94, 1.44, 26.84], [-8.13, -0.74, 26.8], [-13.14, -0.68, 25.25], [-8.42, 1.56, 26.08], [-10.4, -0.52, 25.82], [-8.41, -4.69, 25.95], [-12.31, -2.15, 23.64], [-7.43, -1.81, 23.66]], "relaxed_positions_A": [[-7.08, 4.87, 7.25], [-5.67, 5.7, 7.24], [-5.67, 4.17, 7.78], [-2.86, -1.26, 7.79], [-7.19, 3.76, 8.55], [-4.58, 5.27, 8.56], [-1.31, -0.84, 8.54], [-6.78, 1.48, 8.3], [-3.81, -2.36, 8.58], [-5.77, 0.56, 8.66], [-7.81, 2.39, 8.66], [-2.9, -1.08, 9.5], [-5.62, 4.01, 9.5], [-5.0, 1.02, 9.91], [-8.55, 1.91, 9.92], [-5.61, 5.76, 9.99], [-7.12, 4.85, 10.0], [-8.56, 0.2, 10.46], [-5.0, 2.72, 10.47], [-10.92, -7.66, 11.36], [-7.54, 1.41, 11.36], [-8.51, 2.93, 11.36], [-4.7, -2.35, 11.41], [-5.9, 1.5, 11.37], [-7.83, 4.38, 11.36], [-4.94, 6.26, 11.36], [-5.01, 2.73, 12.26], [-8.55, 0.19, 12.27], [-7.11, 4.85, 12.72], [-5.61, 5.76, 12.73], [-8.55, 1.92, 12.78], [-5.0, 1.02, 12.8], [-5.62, 4.02, 13.25], [-2.91, -1.1, 13.26], [-7.15, 3.83, 14.16], [-4.61, 5.25, 14.16], [-1.37, -0.89, 14.16], [-6.82, 1.49, 14.16], [-3.79, -2.33, 14.16], [-5.73, 0.56, 14.16], [-7.89, 2.44, 14.16], [-2.91, -1.1, 15.06], [-5.62, 4.02, 15.06], [-5.0, 1.02, 15.51], [-8.55, 1.92, 15.53], [-5.61, 5.76, 15.58], [-7.11, 4.85, 15.59], [-8.55, 0.19, 16.04], [-5.01, 2.73, 16.05], [-4.21, 7.66, 16.95], [-7.55, 1.42, 16.95], [-8.51, 2.94, 16.95], [-4.72, -2.35, 16.95], [-5.9, 1.51, 16.95], [-7.84, 4.39, 16.95], [-4.95, 6.27, 16.95], [-5.01, 2.73, 17.85], [-8.55, 0.19, 17.86], [-7.11, 4.85, 18.31], [-5.61, 5.76, 18.32], [-8.55, 1.92, 18.37], [-5.0, 1.02, 18.39], [-5.62, 4.02, 18.84], [-2.91, -1.1, 18.85], [-7.16, 3.85, 19.77], [-4.62, 5.26, 19.78], [-1.36, -0.89, 19.79], [-6.85, 1.48, 19.73], [-3.8, -2.32, 19.76], [-5.74, 0.55, 19.72], [-7.9, 2.44, 19.76], [-2.91, -1.11, 20.67], [-5.64, 4.05, 20.67], [-5.01, 1.0, 21.07], [-8.57, 1.86, 21.11], [-5.63, 5.77, 21.29], [-7.13, 4.83, 21.28], [-8.59, 0.1, 21.53], [-5.05, 2.76, 21.62], [-10.89, -7.56, 22.54], [-7.55, 1.29, 22.46], [-8.5, 2.82, 22.6], [-4.74, -2.44, 22.82], [-5.94, 1.42, 22.41], [-7.94, 4.29, 22.53], [-4.92, 6.36, 22.71], [-5.18, 2.66, 23.36], [-8.48, -0.07, 23.27], [-8.49, 1.57, 23.92], [-5.14, 0.99, 23.83], [-12.95, -2.79, 7.25], [-11.55, -1.96, 7.24], [-11.55, -3.5, 7.78], [-12.94, -1.26, 7.79], [-2.15, 3.76, 8.55], [-10.45, -2.39, 8.56], [-11.4, -0.84, 8.54], [-1.74, 1.48, 8.3], [-2.98, 5.3, 8.58], [-0.73, 0.56, 8.66], [-2.77, 2.39, 8.66], [-12.98, -1.08, 9.5], [-11.49, -3.66, 9.5], [-10.87, -6.65, 9.91], [-3.51, 1.91, 9.92], [-11.48, -1.91, 9.99], [-12.99, -2.82, 10.0], [-3.52, 0.2, 10.46], [-10.88, -4.94, 10.47], [-10.09, 0.01, 11.36], [-2.5, 1.41, 11.36], [-3.47, 2.93, 11.36], [-3.87, 5.32, 11.41], [-0.86, 1.5, 11.37], [-2.79, 4.38, 11.36], [-10.81, -1.41, 11.36], [-10.88, -4.93, 12.26], [-3.51, 0.19, 12.27], [-12.98, -2.82, 12.72], [-11.48, -1.91, 12.73], [-3.51, 1.92, 12.78], [-10.87, -6.65, 12.8], [-11.49, -3.64, 13.25], [-12.99, -1.1, 13.26], [-2.11, 3.83, 14.16], [-10.49, -2.41, 14.16], [-11.45, -0.89, 14.16], [-1.78, 1.49, 14.16], [-2.96, 5.34, 14.16], [-0.69, 0.56, 14.16], [-2.85, 2.44, 14.16], [-12.99, -1.1, 15.06], [-11.49, -3.64, 15.06], [-10.87, -6.65, 15.51], [-3.51, 1.92, 15.53], [-11.48, -1.91, 15.58], [-12.98, -2.82, 15.59], [-3.51, 0.19, 16.04], [-10.88, -4.93, 16.05], [-10.08, -0.0, 16.95], [-2.51, 1.42, 16.95], [-3.47, 2.94, 16.95], [-3.89, 5.32, 16.95], [-0.86, 1.51, 16.95], [-2.8, 4.39, 16.95], [-10.82, -1.4, 16.95], [-10.88, -4.93, 17.85], [-3.51, 0.19, 17.86], [-12.98, -2.82, 18.31], [-11.48, -1.91, 18.32], [-3.51, 1.92, 18.37], [-10.87, -6.65, 18.39], [-11.49, -3.64, 18.84], [-12.99, -1.1, 18.85], [-2.1, 3.83, 19.73], [-10.48, -2.41, 19.73], [-11.45, -0.9, 19.73], [-1.78, 1.5, 19.75], [-2.97, 5.34, 19.74], [-0.68, 0.58, 19.77], [-2.86, 2.44, 19.75], [-12.97, -1.09, 20.64], [-11.48, -3.63, 20.62], [-10.84, -6.58, 21.1], [-3.52, 1.98, 21.13], [-11.46, -1.95, 21.12], [-12.99, -2.8, 21.13], [-3.52, 0.19, 21.62], [-10.82, -4.85, 21.64], [-10.12, -0.23, 22.49], [-2.52, 1.53, 22.54], [-3.5, 3.06, 22.6], [-3.83, 5.43, 22.69], [-11.75, -6.04, 22.52], [-2.73, 4.52, 22.56], [-10.92, -1.58, 22.53], [-10.73, -4.82, 23.42], [-3.57, 0.3, 23.36], [-3.63, 1.98, 23.93], [-10.91, -6.47, 23.93], [-7.91, -2.79, 7.25], [-6.5, -1.96, 7.24], [-6.5, -3.5, 7.78], [-7.9, -1.26, 7.79], [-8.02, -3.9, 8.55], [-5.41, -2.39, 8.56], [-6.35, -0.84, 8.54], [-11.82, 1.48, 8.3], [-8.85, -2.36, 8.58], [-10.82, 0.56, 8.66], [-8.64, -5.28, 8.66], [-7.94, -1.08, 9.5], [-6.45, -3.66, 9.5], [-10.04, 1.02, 9.91], [-9.38, -5.76, 9.92], [-6.44, -1.91, 9.99], [-7.95, -2.82, 10.0], [-13.6, 0.2, 10.46], [-10.05, 2.72, 10.47], [-5.05, 0.01, 11.36], [-12.58, 1.41, 11.36], [-9.34, -4.74, 11.36], [-9.74, -2.35, 11.41], [-10.94, 1.5, 11.37], [-8.66, -3.28, 11.36], [-5.77, -1.41, 11.36], [-10.05, 2.73, 12.26], [-13.59, 0.19, 12.27], [-7.94, -2.82, 12.72], [-6.44, -1.91, 12.73], [-9.38, -5.74, 12.78], [-10.04, 1.02, 12.8], [-6.45, -3.64, 13.25], [-7.95, -1.1, 13.26], [-7.98, -3.83, 14.16], [-5.44, -2.41, 14.16], [-6.41, -0.89, 14.16], [-11.86, 1.49, 14.16], [-8.83, -2.33, 14.16], [-10.78, 0.56, 14.16], [-8.72, -5.23, 14.16], [-7.95, -1.1, 15.06], [-6.45, -3.64, 15.06], [-10.04, 1.02, 15.51], [-9.38, -5.74, 15.53], [-6.44, -1.91, 15.58], [-7.94, -2.82, 15.59], [-13.59, 0.19, 16.04], [-10.05, 2.73, 16.05], [-5.04, -0.0, 16.95], [-12.59, 1.42, 16.95], [-9.34, -4.73, 16.95], [-9.76, -2.35, 16.95], [-10.94, 1.51, 16.95], [-8.67, -3.28, 16.95], [-5.78, -1.4, 16.95], [-10.05, 2.73, 17.85], [-13.59, 0.19, 17.86], [-7.94, -2.82, 18.31], [-6.44, -1.91, 18.32], [-9.38, -5.74, 18.37], [-10.04, 1.02, 18.39], [-6.45, -3.64, 18.84], [-7.95, -1.1, 18.85], [-7.98, -3.83, 19.75], [-5.44, -2.43, 19.76], [-6.4, -0.91, 19.74], [-11.86, 1.49, 19.73], [-8.84, -2.33, 19.73], [-10.79, 0.54, 19.72], [-8.71, -5.22, 19.73], [-7.94, -1.13, 20.59], [-6.47, -3.67, 20.69], [-10.07, 0.94, 21.1], [-9.31, -5.69, 21.14], [-6.43, -1.94, 21.16], [-7.99, -2.78, 21.2], [-13.56, 0.23, 21.66], [-10.07, 2.65, 21.68], [-5.08, -0.09, 22.51], [-12.52, 1.44, 22.56], [-9.15, -4.62, 22.58], [-9.97, -2.62, 23.16], [-10.92, 1.33, 22.54], [-8.58, -3.11, 22.65], [-5.86, -1.5, 22.59], [-9.99, 2.37, 23.46], [-13.58, 0.38, 23.47], [-9.26, -5.63, 24.01], [-9.95, 0.64, 23.99], [-6.96, 5.78, 36.02], [-4.12, 3.7, 36.04], [-4.8, -3.05, 35.21], [-4.66, 5.89, 35.19], [-6.34, 3.6, 34.98], [-10.69, 2.25, 34.96], [-8.39, 2.47, 34.21], [-4.84, 1.89, 34.22], [-5.37, 5.08, 33.08], [-4.68, -1.98, 33.09], [-7.39, 3.99, 32.21], [-3.06, 5.27, 32.21], [-4.72, 2.92, 31.93], [-9.03, 1.67, 31.92], [-6.74, 1.82, 31.05], [-9.61, 3.85, 31.05], [-3.61, 4.48, 29.96], [-7.22, 5.01, 30.02], [-5.69, 3.34, 29.21], [-3.61, -0.5, 29.18], [-5.28, -2.83, 28.83], [-7.41, 1.02, 28.85], [-5.06, 1.18, 28.05], [-7.99, 3.16, 28.0], [-4.49, -1.35, 26.96], [-5.69, 4.13, 26.95], [-6.55, -2.27, 25.97], [-2.06, -1.23, 26.45], [-7.99, 4.25, 25.87], [-5.79, 0.43, 25.87], [-10.29, 3.24, 25.18], [-6.31, 2.68, 25.03], [-11.43, -4.45, 36.02], [-12.8, 1.14, 36.04], [-2.56, 2.06, 35.21], [-9.13, -4.33, 35.19], [-10.81, -6.62, 34.98], [-4.25, -0.31, 34.96], [-1.94, -0.09, 34.21], [-13.52, -0.67, 34.22], [-9.84, -5.14, 33.08], [-2.45, 3.13, 33.09], [-0.95, 1.44, 32.21], [-7.53, -4.95, 32.21], [-13.4, 0.36, 31.93], [-2.59, -0.88, 31.92], [-4.5, 6.93, 31.05], [-3.16, 1.29, 31.05], [-12.38, 1.89, 29.99], [-11.65, -5.16, 29.98], [-10.15, -6.87, 29.13], [-12.23, -3.04, 29.05], [-3.02, 2.28, 28.9], [-5.08, 6.1, 28.95], [-13.62, -1.18, 27.81], [-1.48, 0.62, 28.04], [-12.79, -3.9, 26.62], [-9.92, -6.37, 26.73], [-3.88, 2.42, 26.11], [-10.93, -3.46, 25.03], [-1.2, 1.52, 25.84], [-3.79, 5.13, 26.2], [-3.41, 0.16, 25.25], [-4.69, 6.82, 24.67], [-9.2, 0.67, 36.02], [-6.35, -1.41, 36.04], [-11.24, -0.49, 35.21], [-6.9, 0.78, 35.19], [-8.58, -1.51, 34.98], [-12.93, -2.87, 34.96], [-10.62, -2.65, 34.21], [-7.08, -3.22, 34.22], [-7.6, -0.03, 33.08], [-11.13, 0.57, 33.09], [-9.62, -1.12, 32.21], [-5.29, 0.16, 32.21], [-6.95, -2.19, 31.93], [-11.27, -3.44, 31.92], [-8.97, -3.29, 31.05], [-11.84, -1.26, 31.05], [-5.93, -0.64, 30.01], [-9.5, -0.14, 29.96], [-7.9, -1.7, 29.19], [-10.1, 2.09, 29.18], [-11.64, -0.25, 28.82], [-9.52, -4.04, 28.84], [-7.34, -3.78, 27.93], [-10.56, -2.48, 27.3], [-10.91, 1.44, 26.88], [-8.12, -0.73, 26.87], [-13.12, -0.63, 25.27], [-8.39, 1.57, 26.1], [-10.36, -0.53, 25.87], [-8.44, -4.76, 26.0], [-12.28, -2.13, 23.7], [-7.44, -1.81, 23.7]], "largest_force_eV_per_A": 0.064}, "notes_on_the_results": {"warnings": ["Alone, the slab of B₄C has states deep in its gap, as a face that isn't fully reconstructed does. Its bare levels, the dipole and the work may therefore be far from a real surface's, and so may the line-up where the crystals hardly bond.", "The joined cell has rearranged, moving an atom of Si in PtSi by 1.7 Å, and another search could end elsewhere.", "The crystals have begun to react or mix, and the values include that. These atoms have lost at least half of their shortest bonds to their own crystal, and are bonded to the other: 2 Si of PtSi (from Pt to C).", "Alone, the slab of B₄C has rearranged, moving an atom of B by 1.9 Å. Its bare levels are that slab's, and the work is measured against it.", "The method joins the film to the table's slab again only where under 0.5 J/m² of work is left, so this joined cell is the search's own, and may not be the lowest. A lower one would have a higher work, and could have another line-up and dipole.", "The comparison with measurements had each search's own bare slabs and joined cell, so it doesn't test a work that is found this way."]}, "run_times": ["structure search with the learned potential PET-MAD and D3 (366 atoms): 1,929 s on 16 vCPUs (AMD EPYC).", "r²SCAN+rVV10 potentials and edges of a bulk crystal in our DFT code (15 atoms): 5 s on 16 vCPUs (AMD EPYC).", "HSE06 band edges of a bulk crystal in our DFT code (15 atoms): 6 s on 16 vCPUs (AMD EPYC).", "r²SCAN+rVV10 relaxation of a slab in our DFT code, 5 runs (96 to 366 atoms): 225 to 1,895 s each on 16 vCPUs (AMD EPYC, Intel Xeon).", "r²SCAN+rVV10 single point of a slab in our DFT code, 2 runs (366 atoms): 381 to 600 s each on 60 vCPUs (AMD EPYC).", "r²SCAN+rVV10 single point of a slab in our DFT code, 3 runs (96 to 270 atoms): 132 to 322 s each on 16 vCPUs (AMD EPYC, Intel Xeon).", "r²SCAN+rVV10 single point of the table's slab in our DFT code (270 atoms): 160 s on 16 vCPUs (AMD EPYC).", "HSE06 band edges of B₄C, at listed points and over the zone, in our DFT code (15 atoms): 14 s on 16 vCPUs (AMD EPYC)."]}